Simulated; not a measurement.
{"property": "nucleation of a metal on a surface: a small cluster, flat against heaped", "metal": "Pd", "atoms": 2, "substrate": "monolayer MoSe₂", "series": ["Pd clusters on monolayer MoSe₂, by the number of atoms", "Clusters of 2 atoms on monolayer MoSe₂, by the metal", "Clusters of 2 Pd atoms, by the substrate"], "slab": "It's one free-standing layer. Its cell has 48 atoms.", "method": "Plane-wave PAW DFT, with a dipole correction, a 2×2 k-mesh and 0.03 eV of Gaussian smearing, from which the energies are extrapolated to none. r²SCAN+rVV10 (cutoff 450 eV) chose the structures. PBEsol (420 eV) and rev-vdW-DF2 (420 eV) relaxed those again wherever they give a value, with no wider search. Each of these has its own lattice constant. HSE06+D3(BJ) (420 eV) gives single points on r²SCAN+rVV10's structures. In the DFT code each final energy had a search for lower electronic states with collinear spins, which doesn't try every magnetic order. There is no spin–orbit, zero-point or thermal term, and no vibrations were calculated. The free atom is in each method's lowest state, which needn't be the real atom's.", "search": "The learned potentials PET-MAD-S v1.6.0 and PET-OMat-S v1.0.0 (with D3) and a third one relaxed 350 random, grown and altered starts, and any that split or came within 4.3 Å of its periodic image was dropped. r²SCAN+rVV10 at 450 eV on a 1×1 k-mesh shifted off Γ began to relax 8 of their low structures, and went on with 2, of which 2 had the full settings. A potential also chose some of the relaxations' steps, but every structure here ends on DFT's own forces (at most 0.06 eV/Å, or 0.08 in the other relaxed methods).", "definitions": "A cluster is heaped if an atom sits on top of others, or stands over 1.2 Å above one and clearly further from the slab, so an upright one counts. Any other is called flat, and can be tilted, puckered or even three-dimensional. Either may be a saddle. One under which a bond of the slab has parted counts apart, as reacted. Reactions, alloying and defects weren't searched for. But for their difference, the energies are of the lower of flat and heaped, and a positive binding is a gain.", "known_errors": "This method missed our own marks against measurements. In r²SCAN+rVV10, dimers' binding on metals had a median error of 47% (0.09 eV; always guessing the measured median gives 34%), too strong in 6 of 14, with the right sign in 10 of 11 changes over 0.1 eV. Lone atoms' binding, nearly all on metals, had a median error of 26% (0.53 eV; always guessing the measured median gives 15%), too strong in 21 of 26, with the right sign in 48 of 62 changes over 0.1 eV. Whether the flat cluster of six is the lower gave the observed wetting in 50 of 59 pairs, and wrongly said 'wets' in 9 and 'does not wet' in 0, while guessing that metals alone are wetted gets 50. No nitride, silica or passivated face was among these. A search of twice the effort from another seed, on 25 random pairs of this sort, ended over 0.1 eV lower for 8 of 129 structures and as much higher for 1 (by at most 1.2 eV, or 11% of that one's binding against free atoms). It found 6 forms that the first hadn't, and missed 3. With a denser mesh (and a metal one layer thicker) or a wider sheet, the binding per atom of 12 clusters of four against free atoms moved by at most 0.09 eV (2%). Heaped less flat moved by at most 0.11 eV (10% of its mean size), but for one case whose new search missed the lowest heap, by 2.0 eV.", "doubts": ["Bulk Pd is magnetic in r²SCAN+rVV10, which the real metal isn't."], "energies_eV": {"binding per atom, against lone adatoms": {"r²SCAN+rVV10": 0.05, "PBEsol": 0.05, "rev-vdW-DF2": 0.05, "HSE06+D3(BJ)": 0.03}, "binding of the last atom, against a lone adatom": {"r²SCAN+rVV10": 0.1, "PBEsol": 0.09, "rev-vdW-DF2": 0.1, "HSE06+D3(BJ)": 0.05}, "energy per atom over the bulk metal": {"r²SCAN+rVV10": 1.91, "PBEsol": 1.81, "rev-vdW-DF2": 1.81}, "binding per atom, against free atoms": {"r²SCAN+rVV10": 2.53, "PBEsol": 2.64, "rev-vdW-DF2": 2.22, "HSE06+D3(BJ)": 2.24}}, "agreement_on_the_sign": {"binding per atom, against lone adatoms": "too close to tell, as a value is within 0.04 eV of zero"}, "forms_not_found": {"heaped": "The potentials' search gave no heaped structure, so DFT tried none."}, "structures_in_r²SCAN+rVV10": {"surface_cell_ang": [[13.22, 0.0], [6.61, 11.44]], "flat": {"shape": "a line", "raised_atoms": 0, "distances_between_neighbours_ang": [3.13], "each_atom's_nearest_in_the_slab_ang": ["Se 2.39, Se 2.42, Se 2.51", "Se 2.39, Se 2.42, Se 2.51"], "heights_over_the_clean_slab's_highest_atom_but_H_ang": [1.41, 1.41], "largest_move_of_a_slab_atom_but_H_ang": 0.17, "bader_charge_e": 0.11, "atoms'_Hirshfeld_moments_muB": [0.0, 0.0], "moment_of_the_cell_muB": 0.0, "highest_filled_and_lowest_empty_level_on_the_mesh_from_the_vacuum_eV": [-5.11, -3.69], "binding_within_the_cluster_lifted_off_and_frozen_eV": 0.77, "binding_of_that_frozen_cluster_to_the_slab_eV": 4.29, "distance_to_its_periodic_image_ang": 10.1, "atoms_from_its_middle_ang": ["Pd 1.56 0.00 0.00", "Pd -1.56 0.00 0.00"], "nearest_slab_atoms_ang": ["Se 0.00 1.16 -1.37", "Se -1.66 -2.00 -1.37", "Se 1.66 -2.00 -1.37", "Se 3.40 1.05 -1.35", "Se -3.40 1.05 -1.35", "Mo 1.67 0.04 -2.99", "Mo -1.67 0.04 -2.99"]}}, "states_in_HSE06+D3(BJ)": {"flat": {"moment_of_the_cell_muB": 0.0, "highest_filled_and_lowest_empty_level_on_the_mesh_from_the_vacuum_eV": [-5.4, -3.46]}, "clean slab": {"band_edges_from_the_vacuum_on_a_3x3_mesh_through_Gamma_eV": [-5.72, -3.81]}}, "lone_adatom": {"binding_against_the_free_atom_eV": {"r²SCAN+rVV10": 2.48, "PBEsol": 2.59, "rev-vdW-DF2": 2.17, "HSE06+D3(BJ)": 2.21}, "in_r²SCAN+rVV10": {"each_atom's_nearest_in_the_slab_ang": ["Se 2.42, Se 2.42, Se 2.42"], "heights_over_the_clean_slab's_highest_atom_but_H_ang": [1.34], "largest_move_of_a_slab_atom_but_H_ang": 0.16, "bader_charge_e": 0.07, "atoms'_Hirshfeld_moments_muB": [0.0], "moment_of_the_cell_muB": 0.0, "highest_filled_and_lowest_empty_level_on_the_mesh_from_the_vacuum_eV": [-5.39, -3.68]}}, "free_atom's_unpaired_electrons": {"r²SCAN+rVV10": 0.0, "PBEsol": 0.0, "rev-vdW-DF2": 0.0, "HSE06+D3(BJ)": 0.0}, "bulk_metal_cohesive_energy_eV": {"r²SCAN+rVV10": 4.44, "PBEsol": 4.44, "rev-vdW-DF2": 4.02}, "clean_slab_in_r²SCAN+rVV10": {"band_edges_from_the_vacuum_on_a_3x3_mesh_through_Gamma_eV": [-5.58, -4.01]}, "run_times": ["relaxations with a learned potential, and not DFT, 5 runs (49 to 50 atoms): 1 to 6 s each on one shared H100.", "search for a cluster's structures on the learned potential PET-MAD-S v1.6.0, 2 runs (49 to 50 atoms): 77 to 338 s each on 8 vCPUs (AMD EPYC).", "search for a cluster's structures on the learned potential PET-OMat-S v1.0.0, 2 runs (49 to 50 atoms): 49 to 282 s each on 8 vCPUs (AMD EPYC, Intel Xeon).", "r²SCAN+rVV10 points of a first look at a cluster, in the DFT code, 7 runs (49 to 50 atoms): 11 to 23 s each on one H100.", "r²SCAN+rVV10 points of a first look at a cluster (first steps chosen on PET-MAD-S v1.6.0, corrected to them), in the DFT code, 4 runs (49 to 50 atoms): 19 to 20 s each on one H100.", "r²SCAN+rVV10 points of a first look at a cluster (first steps chosen on PET-OMat-S v1.0.0, corrected to them), in the DFT code, 4 runs (49 to 50 atoms): 19 to 22 s each on one H100.", "r²SCAN+rVV10 points that relax a cluster (first steps chosen on PET-OMat-S v1.0.0, corrected to them), in the DFT code (50 atoms): 15 s on one H100.", "r²SCAN+rVV10 points that relax a cluster, in the DFT code, 2 runs (49 to 50 atoms): 8 to 11 s each on one H100.", "r²SCAN+rVV10 points that relax a cluster, with the search for lower states (first steps chosen on PET-OMat-S v1.0.0, corrected to them), in the DFT code (50 atoms): 45 s on one H100.", "r²SCAN+rVV10 points that relax a cluster, with the search for lower states, in the DFT code, 2 runs (49 to 50 atoms): 22 to 24 s each on one H100.", "PBEsol points that relax a cluster, with the search for lower states (first steps chosen on PET-OMat-S v1.0.0, corrected to them), in the DFT code (50 atoms): 20 s on one H100.", "rev-vdW-DF2 points that relax a cluster, with the search for lower states (first steps chosen on PET-OMat-S v1.0.0, corrected to them), in the DFT code (50 atoms): 22 s on one H100.", "HSE06+D3(BJ) single point of a cluster on its slab, with the search for lower states, in the DFT code, 2 runs (49 to 50 atoms): 44 to 45 s each on one H100.", "r²SCAN+rVV10 single points of a cluster lifted off its slab, with the search for lower states, in the DFT code (2 atoms): 10 s on one H100.", "r²SCAN+rVV10 scan of a sheet's lattice constant in the DFT code (3 atoms): 17 s on 8 vCPUs (AMD EPYC).", "r²SCAN+rVV10 relaxation of a clean slab (48 atoms): 261 s on 16 vCPUs (AMD EPYC).", "test of whether clusters break a slab's bonds, on the learned potential PET-MAD-S v1.6.0 (52 atoms): 44 s on 4 vCPUs (Intel Xeon).", "test of whether clusters break a slab's bonds, on the learned potential PET-OMat-S v1.0.0 (52 atoms): 49 s on 4 vCPUs (Intel Xeon).", "drawing of a cluster's random starts, 14 runs (49 to 54 atoms): 2 to 4 s each on 4 vCPUs (AMD EPYC, Intel Xeon).", "PBEsol scan of a sheet's lattice constant in the DFT code (3 atoms): 14 s on 8 vCPUs (AMD EPYC).", "PBEsol relaxation of a clean slab, 2 runs (48 atoms): 10 to 59 s each on 16 vCPUs (AMD EPYC).", "PBEsol points that relax a cluster, with the search for lower states, in the DFT code (49 atoms): 13 s on one H100.", "rev-vdW-DF2 scan of a sheet's lattice constant in the DFT code (3 atoms): 22 s on 8 vCPUs (AMD EPYC).", "rev-vdW-DF2 relaxation of a clean slab, 2 runs (48 atoms): 15 to 73 s each on 16 vCPUs (AMD EPYC).", "rev-vdW-DF2 points that relax a cluster, with the search for lower states, in the DFT code (49 atoms): 18 s on one H100.", "r²SCAN+rVV10 single point of a clean slab, with the search for lower states, in the DFT code (48 atoms): 196 s on 16 vCPUs (AMD EPYC).", "r²SCAN+rVV10 states of a free atom in the DFT code (1 atoms): 108 s on 8 vCPUs (AMD EPYC).", "r²SCAN+rVV10 relaxation of a bulk metal in the DFT code (1 atoms): 9 s on 8 vCPUs (AMD EPYC).", "r²SCAN+rVV10 single point of a clean slab, for its band edges, in the DFT code (48 atoms): 8 s on one H100.", "PBEsol single point of a clean slab, with the search for lower states, in the DFT code (48 atoms): 48 s on 16 vCPUs (AMD EPYC).", "PBEsol states of a free atom in the DFT code (1 atoms): 14 s on 8 vCPUs (AMD EPYC).", "PBEsol relaxation of a bulk metal in the DFT code (1 atoms): 7 s on 8 vCPUs (AMD EPYC).", "rev-vdW-DF2 single point of a clean slab, with the search for lower states, in the DFT code (48 atoms): 58 s on 16 vCPUs (AMD EPYC).", "rev-vdW-DF2 states of a free atom in the DFT code (1 atoms): 28 s on 8 vCPUs (AMD EPYC).", "rev-vdW-DF2 relaxation of a bulk metal in the DFT code (1 atoms): 9 s on 8 vCPUs (AMD EPYC).", "HSE06+D3(BJ) single point of a clean slab, with the search for lower states, in the DFT code (48 atoms): 37 s on one H200.", "HSE06+D3(BJ) states of a free atom in the DFT code (1 atoms): 29 s on 8 vCPUs (AMD EPYC).", "HSE06+D3(BJ) single point of a clean slab, for its band edges, in the DFT code (48 atoms): 8 s on one H200."]}